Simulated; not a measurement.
{"subject": "Diffusion of Al along the coincidence interface of Cu(111) with two sheets of graphene", "series": ["Solutes and the host's own atoms diffusing along the coincidence interface of Cu(111) with two sheets of graphene, in which the moving element changes", "Diffusion of Al along interfaces of Cu (fcc), in which the liner or cap changes"], "method": "Plane-wave PAW r²SCAN+rVV10, at a cutoff of 450 eV, with no spin–orbit coupling, zero-point energy, tunnelling or entropy. The periodic cell has 136 sites and one defect, 8.7 Å from its images. Its size is fixed, as are the atoms at its second interface, 15.5 Å away through the Cu and 6.6 Å on the other side. The sheets were kept from sliding as a whole. The perfect crystal's cell has 108 sites, and meshes that are about as dense. A learned potential proposed the defect's forms and the hops between them, some of several atoms at once, from 4.5 Å into the Cu, where heights are negative, to 1.0 Å beyond the interface. The guest wasn't tried on the sites of the C or inside that, where it may lie lower. An optimiser of ours then relaxed on r²SCAN+rVV10's forces the forms that might be lowest, and the forms and saddles of the lowest routes, aiming at 0.03 eV/Å, on 6 k-points and with a Gaussian smearing of 0.25 eV. Those runs had no spin. Hops in which atoms pass from site to site in a ring round the cell were left out. Each relaxed hop was traced from end to end, in steps that move no atom by more than about 1 Å, so a short one may have no points but its ends and its top. No frequencies were calculated. Each energy is a single point on 36 k-points, with a search for lower electronic states, extrapolated from a smearing of 0.15 eV. There the program solves a few k-points and interpolates to the rest, and the search's trials take a coarser mesh. The other methods are such single points on r²SCAN+rVV10's deciding structures, on 36 k-points, scaled to their own volume of Cu: rev-vdW-DF2 (390 eV, lengths × 1.0138) and RPBE+D4 (390 eV, lengths × 0.998). Lengths, charges and moments are r²SCAN+rVV10's. A route is a chain of hops that carries Al on without end, at least partly along the named direction, and its migration barrier is its highest point over that defect's lowest form. A guest and its vacancy or extra atom travel together, within about half the cell's width, so routes on which they part are left out. Each activation energy counts from the lowest state in its own cell, so where the interface binds the mover it can have a higher one than the crystal and still carry more. An activation energy adds the cost of forming that defect from the lowest state of Al in the same cell, with the host's atoms taken from or given to the perfect crystal.", "known_errors": "In random cases without a gap, a second search, twice as hard and on another potential, changed the easiest direction's value by 0.03 eV on average (2% of the mean value), and by over 0.1 eV in 4 of 32, and the other direction's by 0.02 eV on average (1% of the mean value), and by over 0.1 eV in 3 of 32. In tests, mostly of metals' grain boundaries, a new search in a cell of about twice the area changed the easiest direction's value by 0.15 eV on average (8% of the mean value), and by over 0.1 eV in 7 of 12, and the other direction's by 0.13 eV on average (6% of the mean value), and by over 0.1 eV in 3 of 11. One ordered boundary or interface at 0 K isn't a real one, which is more disordered and has many routes.", "lab_check": "This sort missed its lab check, of activation energies along wires' interfaces. Differences between liners or caps were off by 0.39 eV, or 128% of their measured size. Real liners and caps are often amorphous, and ours are crystals.", "clean_interface": {"method": "r²SCAN+rVV10", "surface_cells_of_wire_and_partner": [12, 13], "angle_between_their_shortest_lattice_vectors_deg": 16.1, "wire_strain_percent": 0, "partner_principal_strains_percent": [-1.5, -1.5], "wire_thickness_A": 15.5, "partner_thickness_A": 6.6, "wire_atoms_in_a_full_layer": 12, "wire_atoms_added_at_the_interface": 0, "wires_outer_layers": [{"atoms": 12, "spacing_from_the_partners_first_layer_A": 3.26}], "pairs_across_the_interface": {"Cu-C": {"shortest_A": 3.28}}, "work_of_separation_J_m2": 0.49, "work_of_parting_one_layer_within_the_wire_J_m2": 3.25, "found_by": "learned potentials' searches over translations and the number of the wire's atoms, with the lowest forms relaxed in r²SCAN+rVV10. The orientation and termination were chosen, and the interface was kept sharp."}, "doubts": ["Some of these results are doubtful; see the notes after them."], "in_the_perfect_crystal": [{"defect": "Al on a site", "searched": {"PET-MAD": {"starts": 5, "forms": 1}, "r²SCAN+rVV10": {"forms": 1}}, "forms": [{"form": "A", "Al": {"neighbours_A": {"Cu": [2.53, 2.53, 2.53, 2.53, 2.53, 2.53, 2.53, 2.53, 2.53, 2.53, 2.53, 2.53]}, "next_atom_beyond_those_A": 3.57, "Voronoi_volume_A3": 11.5, "from_the_nearest_Cu_site_A": 0.0, "Bader_charge_e": 1.8}, "over_the_lowest_form_eV": {"r²SCAN+rVV10": 0.0}}], "lowest_form_over_the_lowest_state_of_Al_here_eV": {"r²SCAN+rVV10": 0.0, "rev-vdW-DF2": 0.0, "RPBE+D4": 0.0}}, {"defect": "Al in place of Cu, with one Cu vacancy", "searched": {"PET-MAD": {"starts": 20, "forms": 7, "paths": 20}, "r²SCAN+rVV10": {"forms": 7, "paths": 2, "further_tops_looked_at": 5}}, "forms": [{"form": "A", "Al": {"neighbours_A": {"Cu": [2.49, 2.5, 2.5, 2.5, 2.52, 2.52, 2.56, 2.56, 2.56, 2.56, 2.59]}, "next_atom_beyond_those_A": 3.47, "Voronoi_volume_A3": 12.5, "from_the_nearest_Cu_site_A": 0.08, "Bader_charge_e": 1.74}, "emptiest_Cu_site_before_it_was_emptied": {"neighbours_A": {"Cu": [2.52, 2.52, 2.52, 2.52, 2.52, 2.52, 2.52, 2.52, 2.52, 2.52, 2.52, 2.52]}, "next_atom_beyond_those_A": 3.56, "Voronoi_volume_A3": 11.3}, "nearest_atom_to_that_site_now_A": 2.44, "Al_to_that_A": 2.44, "over_the_lowest_form_eV": {"r²SCAN+rVV10": 0.0}}, {"form": "B", "Al": {"neighbours_A": {"Cu": [2.53, 2.53, 2.53, 2.53, 2.53, 2.53, 2.53, 2.53, 2.54, 2.54, 2.54, 2.54]}, "next_atom_beyond_those_A": 3.56, "Voronoi_volume_A3": 11.5, "from_the_nearest_Cu_site_A": 0.01, "Bader_charge_e": 1.81}, "emptiest_Cu_site_before_it_was_emptied": {"neighbours_A": {"Cu": [2.52, 2.52, 2.52, 2.52, 2.52, 2.52, 2.52, 2.52, 2.52, 2.52, 2.52, 2.52]}, "next_atom_beyond_those_A": 3.56, "Voronoi_volume_A3": 11.3}, "nearest_atom_to_that_site_now_A": 2.48, "Al_to_that_A": 3.55, "over_the_lowest_form_eV": {"r²SCAN+rVV10": 0.02}}, {"form": "C", "Al": {"neighbours_A": {"Cu": [2.53, 2.53, 2.53, 2.53, 2.53, 2.53, 2.53, 2.53, 2.54, 2.54, 2.54, 2.57]}, "next_atom_beyond_those_A": 3.56, "Voronoi_volume_A3": 11.6, "from_the_nearest_Cu_site_A": 0.01, "Bader_charge_e": 1.78}, "emptiest_Cu_site_before_it_was_emptied": {"neighbours_A": {"Cu": [2.52, 2.52, 2.52, 2.52, 2.52, 2.52, 2.52, 2.52, 2.52, 2.52, 2.52, 2.52]}, "next_atom_beyond_those_A": 3.56, "Voronoi_volume_A3": 11.3}, "nearest_atom_to_that_site_now_A": 2.46, "Al_to_that_A": 5.03, "over_the_lowest_form_eV": {"r²SCAN+rVV10": 0.04}}], "lowest_form_over_the_lowest_state_of_Al_here_eV": {"r²SCAN+rVV10": 1.22, "rev-vdW-DF2": 1.07, "RPBE+D4": 1.66}, "main_hops": [{"hop": 1, "between_forms": ["A", "A"], "atoms_that_move_A": [["Al", 2.36]], "Al_at_the_top": {"neighbours_A": {"Cu": [2.34, 2.34, 2.34, 2.34, 2.72, 2.72, 2.72, 2.72]}, "next_atom_beyond_those_A": 3.29, "Voronoi_volume_A3": 14.3, "Bader_charge_e": 1.75}, "top_over_its_two_ends_eV": {"r²SCAN+rVV10": [0.69, 0.69]}, "top_over_the_lowest_form_eV": {"r²SCAN+rVV10": 0.69}}, {"hop": 2, "between_forms": ["A", "B"], "atoms_that_move_A": [["Cu", 2.45]], "Cu_at_the_top": {"neighbours_A": {"Cu": [2.32, 2.33, 2.34, 2.34, 2.69, 2.71, 2.72], "Al": [2.68]}, "next_atom_beyond_those_A": 3.28, "Voronoi_volume_A3": 14.2, "Bader_charge_e": 0.02}, "top_over_its_two_ends_eV": {"r²SCAN+rVV10": [0.79, 0.76]}, "top_over_the_lowest_form_eV": {"r²SCAN+rVV10": 0.79}}], "lowest_route_in_any_direction": {"hops_in_a_repeat": 7, "repeat_A": 2.52, "highest_hop": 2, "migration_barrier_eV": {"r²SCAN+rVV10": 0.79, "rev-vdW-DF2": 0.7, "RPBE+D4": 0.78}}}, {"defect": "Al as an interstitial, or on a site beside an interstitial Cu atom", "not_calculated": "The learned potential put this defect's forms, and any routes that it found, over 1 eV above another's."}], "at_the_interface": [{"defect": "Al on a site", "searched": {"PET-MAD": {"starts": 24, "forms": 8}, "r²SCAN+rVV10": {"forms": 5}}, "forms": [{"form": "A", "Al": {"height_A": -1.55, "neighbours_A": {"Cu": [2.52, 2.52, 2.53, 2.53, 2.53, 2.53, 2.59, 2.59, 2.59]}, "next_atom_beyond_those_A": 3.27, "Voronoi_volume_A3": 14.7, "from_the_nearest_Cu_site_A": 0.08, "Bader_charge_e": 1.46}, "over_the_lowest_form_eV": {"r²SCAN+rVV10": 0.0}}], "lowest_form_over_the_lowest_state_of_Al_here_eV": {"r²SCAN+rVV10": 0.0, "rev-vdW-DF2": 0.0, "RPBE+D4": 0.0}}, {"defect": "Al in place of Cu, with one Cu vacancy", "searched": {"PET-MAD": {"starts": 216, "forms": 184, "paths": 757}, "r²SCAN+rVV10": {"forms": 51, "paths": 18, "further_tops_looked_at": 24}}, "forms": [{"form": "A", "Al": {"height_A": -1.55, "neighbours_A": {"Cu": [2.51, 2.51, 2.51, 2.52, 2.53, 2.53, 2.59, 2.59, 2.59]}, "next_atom_beyond_those_A": 3.27, "Voronoi_volume_A3": 14.7, "from_the_nearest_Cu_site_A": 0.08, "Bader_charge_e": 1.49}, "emptiest_Cu_site_before_it_was_emptied": {"height_A": -1.63, "neighbours_A": {"Cu": [2.5, 2.5, 2.5, 2.52, 2.52, 2.52, 2.52, 2.52, 2.52]}, "next_atom_beyond_those_A": 3.43, "Voronoi_volume_A3": 14.2}, "nearest_atom_to_that_site_now_A": 2.44, "Al_to_that_A": 5.02, "over_the_lowest_form_eV": {"r²SCAN+rVV10": 0.0}}, {"form": "B", "Al": {"height_A": -1.59, "neighbours_A": {"Cu": [2.52, 2.52, 2.53, 2.53, 2.53, 2.54, 2.55, 2.57]}, "next_atom_beyond_those_A": 3.3, "Voronoi_volume_A3": 16.3, "from_the_nearest_Cu_site_A": 0.04, "Bader_charge_e": 1.36}, "emptiest_Cu_site_before_it_was_emptied": {"height_A": -1.63, "neighbours_A": {"Cu": [2.5, 2.5, 2.5, 2.52, 2.52, 2.52, 2.52, 2.52, 2.52]}, "next_atom_beyond_those_A": 3.43, "Voronoi_volume_A3": 14.2}, "nearest_atom_to_that_site_now_A": 2.45, "Al_to_that_A": 2.5, "over_the_lowest_form_eV": {"r²SCAN+rVV10": 0.01}}, {"form": "C", "Al": {"height_A": -1.6, "neighbours_A": {"Cu": [2.52, 2.52, 2.53, 2.53, 2.53, 2.54, 2.55, 2.57]}, "next_atom_beyond_those_A": 3.45, "Voronoi_volume_A3": 16.2, "from_the_nearest_Cu_site_A": 0.04, "Bader_charge_e": 1.36}, "emptiest_Cu_site_before_it_was_emptied": {"height_A": -1.63, "neighbours_A": {"Cu": [2.5, 2.5, 2.5, 2.51, 2.52, 2.52, 2.52, 2.52, 2.52]}, "next_atom_beyond_those_A": 3.28, "Voronoi_volume_A3": 14.2}, "nearest_atom_to_that_site_now_A": 2.45, "Al_to_that_A": 2.51, "over_the_lowest_form_eV": {"r²SCAN+rVV10": 0.03}}], "lowest_form_over_the_lowest_state_of_Al_here_eV": {"r²SCAN+rVV10": 0.96, "rev-vdW-DF2": 0.84, "RPBE+D4": 1.16}, "main_hops": [{"hop": 1, "between_forms": ["one that isn't listed", "one that isn't listed"], "atoms_that_move_A": [["Al", 2.45]], "Al_at_the_top": {"height_A": -1.58, "neighbours_A": {"Cu": [2.31, 2.36, 2.39, 2.7, 2.7]}, "next_atom_beyond_those_A": 3.24, "Voronoi_volume_A3": 18.8, "Bader_charge_e": 1.4}, "top_over_the_lowest_form_eV": {"r²SCAN+rVV10": 0.74}}, {"hop": 2, "between_forms": ["one that isn't listed", "one that isn't listed"], "atoms_that_move_A": [["Al", 2.48]], "Al_at_the_top": {"height_A": -1.59, "neighbours_A": {"Cu": [2.31, 2.36, 2.38, 2.69, 2.69]}, "next_atom_beyond_those_A": 3.24, "Voronoi_volume_A3": 18.9, "Bader_charge_e": 1.4}, "top_over_the_lowest_form_eV": {"r²SCAN+rVV10": 0.74}}, {"hop": 3, "between_forms": ["one that isn't listed", "one that isn't listed"], "atoms_that_move_A": [["Al", 2.48]], "Al_at_the_top": {"height_A": -1.59, "neighbours_A": {"Cu": [2.31, 2.36, 2.38, 2.69, 2.69]}, "next_atom_beyond_those_A": 3.24, "Voronoi_volume_A3": 18.8, "Bader_charge_e": 1.4}, "top_over_the_lowest_form_eV": {"r²SCAN+rVV10": 0.74}}, {"hop": 4, "between_forms": ["C", "B"], "atoms_that_move_A": [["Al", 2.49]], "Al_at_the_top": {"height_A": -1.59, "neighbours_A": {"Cu": [2.31, 2.36, 2.38, 2.7, 2.7]}, "next_atom_beyond_those_A": 3.24, "Voronoi_volume_A3": 18.9, "Bader_charge_e": 1.4}, "top_over_its_two_ends_eV": {"r²SCAN+rVV10": [0.71, 0.73]}, "top_over_the_lowest_form_eV": {"r²SCAN+rVV10": 0.74}}], "lowest_route_along_[-101]": {"hops_in_a_repeat": 20, "repeat_A": {"[-101]": 7.55, "[1-21]": 4.36}, "highest_hop": 4, "migration_barrier_eV": {"r²SCAN+rVV10": 0.74, "rev-vdW-DF2": 0.61}}, "lowest_route_along_[1-21]": {"hops_in_a_repeat": 20, "repeat_A": {"[-101]": 7.55, "[1-21]": 4.36}, "highest_hop": 4, "migration_barrier_eV": {"r²SCAN+rVV10": 0.74, "rev-vdW-DF2": 0.61}}}, {"defect": "Al as an interstitial, or on a site beside an interstitial Cu atom", "searched": {"PET-MAD": {"starts": 147, "forms": 62, "paths": 1349}, "r²SCAN+rVV10": {"forms": 25, "paths": 3, "further_tops_looked_at": 27}}, "forms": [{"form": "A", "Al": {"height_A": -1.59, "neighbours_A": {"Cu": [2.5, 2.51, 2.51, 2.52, 2.53, 2.55, 2.59, 2.59, 2.62]}, "next_atom_beyond_those_A": 3.37, "Voronoi_volume_A3": 15.2, "from_the_nearest_Cu_site_A": 0.05, "Bader_charge_e": 1.47}, "Cu_atom_farthest_off_a_site": {"height_A": -0.06, "neighbours_A": {"C": [2.06, 2.09, 2.61, 2.63, 2.69, 2.69], "Cu": [2.3, 2.31, 2.32]}, "next_atom_beyond_those_A": 3.12, "Voronoi_volume_A3": 13.9, "from_the_nearest_Cu_site_A": 2.09}, "Al_to_that_A": 4.19, "host_atoms_well_off_their_sites": 1, "over_the_lowest_form_eV": {"r²SCAN+rVV10": 0.0}}, {"form": "B", "Al": {"height_A": -1.58, "neighbours_A": {"Cu": [2.5, 2.51, 2.53, 2.53, 2.55, 2.55, 2.6, 2.6, 2.64]}, "next_atom_beyond_those_A": 3.24, "Voronoi_volume_A3": 15.3, "from_the_nearest_Cu_site_A": 0.06, "Bader_charge_e": 1.45}, "Cu_atom_farthest_off_a_site": {"height_A": -0.06, "neighbours_A": {"C": [2.07, 2.08, 2.65, 2.65, 2.66, 2.68], "Cu": [2.31, 2.31, 2.32]}, "next_atom_beyond_those_A": 3.13, "Voronoi_volume_A3": 13.9, "from_the_nearest_Cu_site_A": 2.12}, "Al_to_that_A": 3.24, "host_atoms_well_off_their_sites": 1, "over_the_lowest_form_eV": {"r²SCAN+rVV10": 0.02}}, {"form": "C", "Al": {"height_A": -1.58, "neighbours_A": {"Cu": [2.53, 2.53, 2.53, 2.53, 2.56, 2.57, 2.61, 2.62, 2.62, 2.83]}, "next_atom_beyond_those_A": 3.43, "Voronoi_volume_A3": 14.9, "from_the_nearest_Cu_site_A": 0.07, "Bader_charge_e": 1.47}, "Cu_atom_farthest_off_a_site": {"height_A": -0.02, "neighbours_A": {"C": [2.13, 2.14, 2.38, 2.42, 2.64, 2.66], "Cu": [2.28, 2.29, 2.52]}, "next_atom_beyond_those_A": 2.83, "Voronoi_volume_A3": 13.5, "from_the_nearest_Cu_site_A": 2.04}, "Al_to_that_A": 2.83, "host_atoms_well_off_their_sites": 1, "over_the_lowest_form_eV": {"r²SCAN+rVV10": 0.05}}, {"form": "D", "Al": {"height_A": -0.07, "neighbours_A": {"Cu": [2.27, 2.31, 2.35], "C": [2.3, 2.33, 2.39, 2.43, 2.49, 2.52]}, "next_atom_beyond_those_A": 3.17, "Voronoi_volume_A3": 13.7, "from_the_nearest_Cu_site_A": 2.03, "Bader_charge_e": 1.78}, "over_the_lowest_form_eV": {"r²SCAN+rVV10": 0.99}}, {"form": "E", "Al": {"height_A": -0.15, "neighbours_A": {"C": [2.13, 2.33, 2.48, 2.7], "Cu": [2.27, 2.28, 2.29]}, "next_atom_beyond_those_A": 2.84, "Voronoi_volume_A3": 14.3, "from_the_nearest_Cu_site_A": 2.05, "Bader_charge_e": 1.76}, "over_the_lowest_form_eV": {"r²SCAN+rVV10": 1.0}}], "lowest_form_over_the_lowest_state_of_Al_here_eV": {"r²SCAN+rVV10": 0.92, "rev-vdW-DF2": 0.84, "RPBE+D4": 1.23}, "main_hops": [{"hop": 1, "between_forms": ["D", "D"], "atoms_that_move_A": [["Al", 2.53]], "Al_at_the_top": {"height_A": -0.11, "neighbours_A": {"Cu": [2.25, 2.26, 2.45], "C": [2.25, 2.26, 2.47, 2.47, 2.68, 2.69]}, "next_atom_beyond_those_A": 2.85, "Voronoi_volume_A3": 13.9, "Bader_charge_e": 1.73}, "top_over_its_two_ends_eV": {"r²SCAN+rVV10": [0.0, 0.0]}, "top_over_the_lowest_form_eV": {"r²SCAN+rVV10": 1.0}}, {"hop": 2, "between_forms": ["D", "E"], "atoms_that_move_A": [["Al", 2.46]], "Al_at_the_top": {"height_A": -0.15, "neighbours_A": {"C": [2.13, 2.33, 2.48, 2.7], "Cu": [2.27, 2.28, 2.29]}, "next_atom_beyond_those_A": 2.84, "Voronoi_volume_A3": 14.3, "Bader_charge_e": 1.76}, "top": "Its higher end, as no barrier was found between the two.", "top_over_its_two_ends_eV": {"r²SCAN+rVV10": [0.01, 0.0]}, "top_over_the_lowest_form_eV": {"r²SCAN+rVV10": 1.0}}, {"hop": 3, "between_forms": ["D", "E"], "atoms_that_move_A": [["Al", 4.2]], "Al_at_the_top": {"height_A": -0.15, "neighbours_A": {"C": [2.13, 2.34, 2.46], "Cu": [2.25, 2.28, 2.31]}, "next_atom_beyond_those_A": 2.72, "Voronoi_volume_A3": 14.2, "Bader_charge_e": 1.76}, "top_over_its_two_ends_eV": {"r²SCAN+rVV10": [0.01, 0.0]}, "top_over_the_lowest_form_eV": {"r²SCAN+rVV10": 1.01}}], "lowest_route_along_[-101]": {"hops_in_a_repeat": 3, "repeat_A": {"[-101]": 7.55, "[1-21]": 4.36}, "highest_hop": 3, "migration_barrier_eV": {"r²SCAN+rVV10": 1.01, "rev-vdW-DF2": 0.85}}, "lowest_route_along_[1-21]": {"hops_in_a_repeat": 3, "repeat_A": {"[-101]": 7.55, "[1-21]": 4.36}, "highest_hop": 3, "migration_barrier_eV": {"r²SCAN+rVV10": 1.01, "rev-vdW-DF2": 0.85}}}], "result": {"in the perfect crystal": {"carried_in_r²SCAN+rVV10_by": "Al in place of Cu, with one Cu vacancy", "activation_energy_eV": {"r²SCAN+rVV10": 2.0, "rev-vdW-DF2": 1.77, "RPBE+D4": 2.44}}, "along [-101]": {"carried_in_r²SCAN+rVV10_by": "Al in place of Cu, with one Cu vacancy", "activation_energy_eV": {"r²SCAN+rVV10": 1.7, "rev-vdW-DF2": 1.44}}, "along [1-21]": {"carried_in_r²SCAN+rVV10_by": "Al in place of Cu, with one Cu vacancy", "activation_energy_eV": {"r²SCAN+rVV10": 1.7, "rev-vdW-DF2": 1.44}}, "segregation_energy_eV_negative_if_bound": {"r²SCAN+rVV10": -0.08, "rev-vdW-DF2": -0.08, "RPBE+D4": -0.07}, "easiest_top_over_the_lowest_state_in_the_perfect_crystal_eV": {"r²SCAN+rVV10": 1.62, "rev-vdW-DF2": 1.37}, "easiest_direction_less_the_perfect_crystal_eV": {"r²SCAN+rVV10": -0.3, "rev-vdW-DF2": -0.32}, "agreement": "The methods agree on the sign. In r²SCAN+rVV10 and rev-vdW-DF2 the activation energy is lower along the interface. They span 0.02 eV, or 6% of the largest.", "with_the_segregation_energy_counted": {"about": "That difference plus the segregation energy is the change in the activation energy of the flux of Al, while it's dilute and in equilibrium with the perfect crystal. A strongly bound one soon fills its sites, and then gains less.", "easiest_direction_less_the_perfect_crystal_eV": {"r²SCAN+rVV10": -0.39, "rev-vdW-DF2": -0.4}, "agreement": "The methods agree on the sign. In r²SCAN+rVV10 and rev-vdW-DF2 that flux has a lower activation energy along the interface. They span 0.01 eV, or 3% of the largest."}, "log10_rates": {"about": "The common logarithm of (kT/h) exp(−E/kT), per second, with that activation energy as E. The prefactor is assumed, and entropies and correlation are left out, so it may be off by a few powers of ten.", "at_100_C": {"easiest direction": {"r²SCAN+rVV10": -10.1, "rev-vdW-DF2": -6.6, "spread": 3.5}, "perfect crystal": {"r²SCAN+rVV10": -14.1, "rev-vdW-DF2": -11.0, "RPBE+D4": -20.1, "spread": 9.1}}, "at_400_C": {"easiest direction": {"r²SCAN+rVV10": 0.4, "rev-vdW-DF2": 2.4, "spread": 2.0}, "perfect crystal": {"r²SCAN+rVV10": -1.8, "rev-vdW-DF2": -0.1, "RPBE+D4": -5.1, "spread": 5.0}}}}, "structures": {"of": "Al in place of Cu, with one Cu vacancy, at the interface, relaxed in r²SCAN+rVV10", "cell_A": [[7.5521, 4.3602, 0.0], [-7.5521, 4.3602, 0.0], [0.0, 0.0, 22.0995]], "interface_at_z_A": 11.05, "symbols": "C C C C C C C C C C C C C C C C C C C C C C C C C C Cu Cu Cu Cu Cu Cu Cu Cu Cu Cu Cu Cu C C C C C C C C C C C C C C C C C C C C C C C C C C Cu Cu Cu Cu Cu Cu Cu Cu Cu Cu Cu Cu Cu Cu Cu Cu Cu Cu Cu Cu Cu Cu Cu Cu Cu Cu Cu Cu Cu Cu Cu Cu Cu Cu Cu Cu Cu Cu Cu Cu Cu Cu Cu Cu Cu Cu Cu Cu Cu Cu Cu Cu Cu Cu Cu Cu Cu Cu Cu Cu Cu Cu Cu Cu Cu Cu Cu Cu Cu Cu Al", "lowest_form_A": [[5.22, 5.0, 16.0], [4.83, 3.66, 16.0], [2.9, 5.67, 15.99], [2.51, 4.33, 15.99], [3.48, 3.32, 15.99], [3.09, 1.98, 15.99], [0.57, 6.34, 15.98], [0.19, 5.0, 15.98], [1.15, 3.99, 15.98], [0.77, 2.65, 15.99], [1.73, 1.64, 15.99], [1.35, 0.3, 15.99], [5.8, 2.65, 15.99], [5.41, 1.31, 15.99], [6.38, 0.3, 15.98], [6.0, -1.04, 15.99], [6.96, -2.05, 15.99], [6.58, -3.39, 16.0], [7.54, 4.33, 15.99], [7.16, 2.98, 15.99], [4.06, 0.97, 15.99], [3.67, -0.37, 15.99], [4.64, -1.38, 15.99], [4.25, 6.0, 16.0], [2.32, -0.7, 15.99], [1.93, 6.67, 15.99], [3.96, 5.72, 19.25], [2.7, -0.82, 19.25], [0.18, 7.9, 19.25], [6.48, -3.0, 19.25], [5.22, -0.82, 19.25], [1.45, 1.36, 19.25], [0.19, 3.54, 19.26], [6.48, 1.36, 19.26], [3.96, 1.36, 19.25], [2.7, 3.54, 19.25], [1.44, 5.73, 19.26], [5.22, 3.54, 19.25], [5.22, 5.0, 12.68], [3.86, 4.67, 12.67], [2.9, 5.68, 12.7], [1.54, 5.34, 12.72], [3.48, 3.33, 12.67], [2.12, 2.99, 12.71], [0.57, 6.34, 12.71], [6.77, 1.65, 12.7], [1.15, 4.0, 12.74], [7.35, -0.7, 12.74], [1.73, 1.65, 12.72], [0.38, 1.31, 12.72], [5.8, 2.66, 12.66], [4.44, 2.32, 12.66], [6.38, 0.31, 12.72], [5.03, -0.03, 12.71], [6.96, -2.04, 12.74], [5.61, -2.38, 12.71], [7.54, 4.33, 12.7], [6.19, 4.0, 12.67], [4.06, 0.98, 12.69], [2.7, 0.64, 12.7], [4.64, -1.37, 12.71], [3.28, -1.7, 12.7], [2.32, -0.7, 12.7], [0.96, 7.69, 12.7], [5.22, 5.0, 21.28], [3.96, -1.54, 21.28], [1.44, 7.18, 21.28], [0.18, 0.64, 21.28], [6.48, -1.54, 21.28], [2.7, 0.64, 21.28], [1.44, 2.82, 21.28], [0.18, 5.0, 21.29], [5.22, 0.64, 21.29], [3.96, 2.82, 21.28], [2.7, 5.0, 21.29], [6.48, 2.82, 21.29], [6.48, 4.27, 1.23], [5.22, -2.26, 1.23], [2.7, 6.46, 1.23], [1.44, -0.09, 1.23], [0.18, 2.09, 1.23], [3.96, -0.08, 1.23], [2.7, 2.09, 1.23], [1.45, 4.27, 1.23], [6.48, -0.08, 1.23], [5.22, 2.1, 1.24], [3.96, 4.27, 1.23], [0.19, 6.45, 1.23], [0.18, 7.9, 3.29], [6.48, -2.99, 3.28], [3.97, 5.73, 3.29], [2.7, -0.81, 3.28], [1.44, 1.36, 3.28], [5.22, -0.81, 3.28], [3.96, 1.37, 3.29], [2.7, 3.55, 3.28], [0.18, 3.55, 3.28], [6.48, 1.37, 3.28], [5.22, 3.55, 3.3], [1.45, 5.73, 3.28], [1.44, 7.18, 5.34], [0.17, 0.63, 5.34], [5.22, 5.0, 5.35], [3.96, -1.53, 5.34], [2.69, 0.64, 5.34], [6.47, -1.54, 5.32], [5.21, 0.65, 5.34], [3.96, 2.83, 5.35], [1.44, 2.82, 5.32], [0.18, 5.01, 5.32], [6.47, 2.82, 5.35], [2.71, 5.0, 5.34], [2.71, 6.46, 7.38], [1.44, -0.08, 7.38], [6.46, 4.26, 7.43], [5.22, -2.27, 7.38], [3.96, -0.08, 7.38], [0.18, 2.1, 7.36], [6.48, -0.08, 7.36], [5.22, 2.12, 7.43], [2.71, 2.1, 7.38], [1.45, 4.28, 7.36], [0.18, 6.46, 7.38], [3.98, 4.27, 7.43], [3.95, 5.75, 9.39], [2.7, -0.81, 9.42], [0.2, 7.91, 9.4], [6.48, -2.98, 9.4], [5.21, -0.8, 9.42], [1.44, 1.37, 9.43], [6.48, 1.37, 9.4], [3.95, 1.36, 9.4], [2.69, 3.55, 9.4], [1.45, 5.74, 9.42], [0.18, 3.55, 9.5]], "top_of_the_easiest_route_A": [[5.22, 5.0, 16.0], [4.83, 3.66, 16.0], [2.9, 5.67, 15.99], [2.51, 4.33, 15.99], [3.48, 3.32, 15.99], [3.09, 1.98, 15.99], [0.57, 6.34, 15.98], [0.19, 5.0, 15.98], [1.15, 3.99, 15.98], [0.77, 2.65, 15.99], [1.73, 1.64, 15.99], [1.35, 0.3, 15.99], [5.8, 2.65, 15.99], [5.41, 1.31, 15.99], [6.38, 0.3, 15.98], [6.0, -1.04, 15.99], [6.96, -2.05, 15.99], [6.58, -3.39, 16.0], [7.54, 4.33, 15.99], [7.16, 2.98, 15.99], [4.06, 0.97, 15.99], [3.67, -0.37, 15.99], [4.64, -1.38, 15.99], [4.25, 6.0, 16.0], [2.32, -0.7, 15.99], [1.93, 6.67, 15.99], [3.96, 5.72, 19.25], [2.7, -0.82, 19.25], [0.18, 7.9, 19.25], [6.48, -3.0, 19.25], [5.22, -0.82, 19.25], [1.45, 1.36, 19.25], [0.19, 3.54, 19.26], [6.48, 1.36, 19.26], [3.96, 1.36, 19.25], [2.7, 3.54, 19.25], [1.44, 5.73, 19.26], [5.22, 3.54, 19.25], [5.22, 5.0, 12.71], [3.86, 4.66, 12.71], [2.9, 5.67, 12.72], [1.54, 5.33, 12.71], [3.48, 3.32, 12.7], [2.12, 2.98, 12.7], [0.57, 6.34, 12.71], [6.77, 1.64, 12.7], [1.15, 3.99, 12.71], [7.35, -0.71, 12.71], [1.74, 1.64, 12.69], [0.38, 1.31, 12.7], [5.8, 2.65, 12.7], [4.45, 2.31, 12.7], [6.38, 0.3, 12.71], [5.03, -0.04, 12.72], [6.96, -2.05, 12.72], [5.61, -2.38, 12.72], [7.54, 4.32, 12.7], [6.19, 3.99, 12.7], [4.06, 0.97, 12.7], [2.7, 0.64, 12.69], [4.64, -1.38, 12.73], [3.28, -1.71, 12.72], [2.32, -0.71, 12.71], [0.96, 7.68, 12.7], [5.22, 5.0, 21.28], [3.96, -1.54, 21.28], [1.44, 7.18, 21.28], [0.19, 0.64, 21.28], [6.48, -1.54, 21.29], [2.7, 0.64, 21.28], [1.45, 2.82, 21.28], [0.18, 5.0, 21.29], [5.22, 0.64, 21.29], [3.96, 2.82, 21.28], [2.7, 5.0, 21.28], [6.48, 2.82, 21.28], [6.48, 4.28, 1.23], [5.23, -2.26, 1.23], [2.71, 6.46, 1.23], [1.45, -0.09, 1.23], [0.19, 2.09, 1.23], [3.97, -0.09, 1.23], [2.71, 2.09, 1.23], [1.45, 4.27, 1.23], [6.48, -0.09, 1.24], [5.22, 2.1, 1.23], [3.96, 4.28, 1.23], [0.19, 6.46, 1.23], [0.18, 7.91, 3.27], [6.48, -2.99, 3.29], [3.97, 5.73, 3.28], [2.71, -0.81, 3.28], [1.45, 1.36, 3.29], [5.23, -0.81, 3.3], [3.97, 1.37, 3.29], [2.71, 3.54, 3.27], [0.19, 3.54, 3.28], [6.48, 1.37, 3.28], [5.22, 3.55, 3.29], [1.45, 5.73, 3.26], [1.43, 7.19, 5.29], [0.19, 0.64, 5.35], [5.22, 5.01, 5.36], [3.97, -1.53, 5.34], [2.72, 0.64, 5.36], [6.49, -1.54, 5.36], [5.22, 0.64, 5.36], [3.96, 2.82, 5.35], [1.45, 2.8, 5.33], [0.19, 5.0, 5.31], [6.47, 2.83, 5.33], [2.71, 4.98, 5.29], [2.66, 6.43, 7.26], [1.49, -0.1, 7.41], [6.49, 4.29, 7.4], [5.2, -2.25, 7.45], [3.97, -0.11, 7.45], [0.19, 2.08, 7.39], [6.53, -0.06, 7.37], [5.22, 2.1, 7.39], [2.73, 2.09, 7.4], [1.47, 4.26, 7.34], [0.18, 6.48, 7.34], [3.97, 4.32, 7.41], [0.25, 7.94, 9.41], [6.49, -2.96, 9.43], [5.45, -0.68, 9.45], [1.48, 1.39, 9.41], [0.28, 3.55, 9.41], [6.53, 1.45, 9.41], [3.99, 1.36, 9.44], [2.76, 3.58, 9.41], [1.41, 5.71, 9.34], [5.26, 3.57, 9.41], [3.45, 6.88, 9.46]]}, "notes_on_the_results": {"doubts": ["For Al in place of Cu, with one Cu vacancy, at the interface: in RPBE+D4, the point that the search took for its top along [-101] lies under its lowest form or another point of that route, so no barrier is given, nor any value that this route might decide.", "For Al in place of Cu, with one Cu vacancy, at the interface: in RPBE+D4, the point that the search took for its top along [1-21] lies under its lowest form or another point of that route, so no barrier is given, nor any value that this route might decide.", "For Al as an interstitial, or on a site beside an interstitial Cu atom, at the interface: in RPBE+D4, the point that the search took for its top along [-101] lies under its lowest form or another point of that route, so no barrier is given, nor any value that this route might decide.", "For Al as an interstitial, or on a site beside an interstitial Cu atom, at the interface: in RPBE+D4, the program warns that its dispersion energy at its highest point along [-101] may not compare with other structures'.", "For Al as an interstitial, or on a site beside an interstitial Cu atom, at the interface: in RPBE+D4, the point that the search took for its top along [1-21] lies under its lowest form or another point of that route, so no barrier is given, nor any value that this route might decide.", "For Al as an interstitial, or on a site beside an interstitial Cu atom, at the interface: in RPBE+D4, the program warns that its dispersion energy at its highest point along [1-21] may not compare with other structures'."]}, "run_times": ["r²SCAN+rVV10 stresses of the perfect crystal, for its lattice, in the DFT code (1 atoms): 5 s on 16 vCPUs (AMD EPYC).", "search for forms and paths on the learned potential PET-MAD, 24 runs (107 to 137 atoms): 2 to 3,214 s each on 8 vCPUs (AMD EPYC, Intel Xeon).", "search for forms and paths on the learned potential PET-MAD, 2 runs (135 to 137 atoms): 3,835 to 7,990 s each on 16 vCPUs (AMD EPYC).", "r²SCAN+rVV10 relaxations of forms, paths and saddles in the DFT code, 118 runs (107 to 137 atoms): 69 to 2,809 s each on 8 vCPUs (AMD EPYC, Intel Xeon).", "r²SCAN+rVV10 single point, with a search for lower electronic states, in the DFT code, 13 runs (107 to 136 atoms): 33 to 46 s each on one H100.", "rev-vdW-DF2 stresses of the perfect crystal, for its lattice, in the DFT code (1 atoms): 6 s on 16 vCPUs (AMD EPYC).", "rev-vdW-DF2 single point, with a search for lower electronic states, in the DFT code, 9 runs (135 to 137 atoms): 21 to 26 s each on one H100.", "RPBE+D4 stresses of the perfect crystal, for its lattice, in the DFT code (1 atoms): 6 s on 16 vCPUs (AMD EPYC).", "RPBE+D4 single point, with a search for lower electronic states, in the DFT code, 9 runs (135 to 137 atoms): 20 to 27 s each on one H100.", "r²SCAN+rVV10 single point, with a search for lower electronic states, in the DFT code, 8 runs (108 to 137 atoms): 519 to 1,195 s each on 16 vCPUs (AMD EPYC, Intel Xeon).", "r²SCAN+rVV10 single point, with a search for lower electronic states, in the DFT code, 2 runs (108 to 136 atoms): 32 to 34 s each on one H200.", "rev-vdW-DF2 single point, with a search for lower electronic states, in the DFT code (136 atoms): 27 s on one H200.", "RPBE+D4 single point, with a search for lower electronic states, in the DFT code (136 atoms): 23 s on one H200.", "rev-vdW-DF2 single point, with a search for lower electronic states, in the DFT code, 5 runs (107 to 108 atoms): 473 to 688 s each on 8 vCPUs (AMD EPYC).", "RPBE+D4 single point, with a search for lower electronic states, in the DFT code, 5 runs (107 to 108 atoms): 356 to 2,628 s each on 8 vCPUs (AMD EPYC, Intel Xeon)."]}